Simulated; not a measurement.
{"series": "Wet etching by NH₂O⁻, with 3 further water molecules: Si(OH)₃ bound to a bridging C", "what_changes": "the group that leaves", "about": "These values are gathered from the members' own records, and the series may have further members that aren't given here. A pair of members is compared in the methods that have both. The methods disagree on it if two put it in opposite orders, each by more than any stated margin, and it's otherwise too close to tell if one is within that margin. Signs are counted likewise. A percentage is null where the mean size is within the margin. Agreement between methods doesn't show that they're right.", "quantities": [{"quantity": "the free-energy barrier at 25 °C, in kJ/mol, as the largest rise from the separate reactants, their complex or an intermediate", "methods_and_checks": ["Each cluster is a free molecule, whose name gives the bond that breaks after a dash, or as atoms 1 and 2 of its SMILES, and one step's rate isn't a film's etch rate. The functionals' values are def2-TZVPD single points by PySCF 2.15.1, in SMD water unless another continuum is named, on B3LYP-D4's structures, which a learned potential proposed, and with B3LYP-D4's vibrations. Any CCSD(T) is Psi4 1.11's DLPNO, with MP2's correction to the basis limit and ωB97M-V's solvation. The separate reactants are the cluster alone, and the etchant with its waters, each at 1 mol/L but for water, which is pure. Every method's barrier is along the path whose top is the lowest found by ωB97M-V, though it may start from a minimum beside that path, and every method's highest free energy is on that same path, which needn't be the lowest by the other methods. These calculations missed their check against measurements. ωB97M-V's barriers are 13 kJ/mol (17%) off on average for molecules in water, and order 49 of 53 clearly different pairs rightly, but its differences are about as far off as the measured ones are large. Against films' etch rates it's 27 kJ/mol (30%) off for Si, Ge and their compounds, and 44 (54%) too low for metals' oxides. It orders only 24 of 35 clear pairs of films rightly, and wrongly makes nitride faster than silica in dilute HF, and Ge slower than Si in H₂O₂."], "members": [{"member": "Si(OH)₃–CH₃", "note": "Associative. Its record lists a doubt.", "ωB97M-V": 136.2, "PBE0-D3(BJ)": 144.2, "r²SCAN-D4": 138.5, "LC-ωPBE-D3(BJ)": 145.6, "CCSD(T)": 138.9, "ωB97M-V in C-PCM": 139.3}, {"member": "Si(OH)₃–CH₂SiH₃", "note": "Associative. Its record lists a doubt.", "ωB97M-V": 124.8, "PBE0-D3(BJ)": 133.2, "r²SCAN-D4": 126.3, "LC-ωPBE-D3(BJ)": 140.9, "ωB97M-V in C-PCM": 125.0}], "agreement": {"margin": 4.0, "all methods": {"on_each_member's_sign": {"agree": 2, "disagree": 0}, "on_each_pair's_order": {"agree": 1, "disagree": 0}}, "PBE0-D3(BJ) against ωB97M-V": {"on_each_member's_sign": {"agree": 2, "disagree": 0}, "on_each_pair's_order": {"agree": 1, "disagree": 0}, "mean_difference": 8.2, "mean_absolute_difference_as_percent_of_the_mean_size": 6.3, "mean_absolute_difference_in_changes_between_members_as_percent_of_their_mean_size": 3.5}, "r²SCAN-D4 against ωB97M-V": {"on_each_member's_sign": {"agree": 2, "disagree": 0}, "on_each_pair's_order": {"agree": 1, "disagree": 0}, "mean_difference": 1.9, "mean_absolute_difference_as_percent_of_the_mean_size": 1.5, "mean_absolute_difference_in_changes_between_members_as_percent_of_their_mean_size": 7.0}, "LC-ωPBE-D3(BJ) against ωB97M-V": {"on_each_member's_sign": {"agree": 2, "disagree": 0}, "on_each_pair's_order": {"agree": 1, "disagree": 0}, "mean_difference": 12.8, "mean_absolute_difference_as_percent_of_the_mean_size": 9.8, "mean_absolute_difference_in_changes_between_members_as_percent_of_their_mean_size": 58.8}, "ωB97M-V in C-PCM against ωB97M-V": {"on_each_member's_sign": {"agree": 2, "disagree": 0}, "on_each_pair's_order": {"agree": 1, "disagree": 0}, "mean_difference": 1.65, "mean_absolute_difference_as_percent_of_the_mean_size": 1.3, "mean_absolute_difference_in_changes_between_members_as_percent_of_their_mean_size": 25.4}}}, {"quantity": "the path's highest free energy above the separate reactants at 25 °C, in kJ/mol", "methods_and_checks": ["Each cluster is a free molecule, whose name gives the bond that breaks after a dash, or as atoms 1 and 2 of its SMILES, and one step's rate isn't a film's etch rate. The functionals' values are def2-TZVPD single points by PySCF 2.15.1, in SMD water unless another continuum is named, on B3LYP-D4's structures, which a learned potential proposed, and with B3LYP-D4's vibrations. Any CCSD(T) is Psi4 1.11's DLPNO, with MP2's correction to the basis limit and ωB97M-V's solvation. The separate reactants are the cluster alone, and the etchant with its waters, each at 1 mol/L but for water, which is pure. Every method's barrier is along the path whose top is the lowest found by ωB97M-V, though it may start from a minimum beside that path, and every method's highest free energy is on that same path, which needn't be the lowest by the other methods. These calculations missed their check against measurements. ωB97M-V's barriers are 13 kJ/mol (17%) off on average for molecules in water, and order 49 of 53 clearly different pairs rightly, but its differences are about as far off as the measured ones are large. Against films' etch rates it's 27 kJ/mol (30%) off for Si, Ge and their compounds, and 44 (54%) too low for metals' oxides. It orders only 24 of 35 clear pairs of films rightly, and wrongly makes nitride faster than silica in dilute HF, and Ge slower than Si in H₂O₂."], "members": [{"member": "Si(OH)₃–CH₃", "ωB97M-V": 132.1, "PBE0-D3(BJ)": 135.1, "r²SCAN-D4": 127.8, "LC-ωPBE-D3(BJ)": 145.3, "CCSD(T)": 136.1, "ωB97M-V in C-PCM": 128.1}, {"member": "Si(OH)₃–CH₂SiH₃", "ωB97M-V": 108.3, "PBE0-D3(BJ)": 111.8, "r²SCAN-D4": 104.4, "LC-ωPBE-D3(BJ)": 126.4, "ωB97M-V in C-PCM": 102.6}], "agreement": {"margin": 4.0, "all methods": {"on_each_member's_sign": {"agree": 2, "disagree": 0}, "on_each_pair's_order": {"agree": 1, "disagree": 0}}, "PBE0-D3(BJ) against ωB97M-V": {"on_each_member's_sign": {"agree": 2, "disagree": 0}, "on_each_pair's_order": {"agree": 1, "disagree": 0}, "mean_difference": 3.25, "mean_absolute_difference_as_percent_of_the_mean_size": 2.7, "mean_absolute_difference_in_changes_between_members_as_percent_of_their_mean_size": 2.1}, "r²SCAN-D4 against ωB97M-V": {"on_each_member's_sign": {"agree": 2, "disagree": 0}, "on_each_pair's_order": {"agree": 1, "disagree": 0}, "mean_difference": -4.1, "mean_absolute_difference_as_percent_of_the_mean_size": 3.4, "mean_absolute_difference_in_changes_between_members_as_percent_of_their_mean_size": 1.7}, "LC-ωPBE-D3(BJ) against ωB97M-V": {"on_each_member's_sign": {"agree": 2, "disagree": 0}, "on_each_pair's_order": {"agree": 1, "disagree": 0}, "mean_difference": 15.7, "mean_absolute_difference_as_percent_of_the_mean_size": 13.0, "mean_absolute_difference_in_changes_between_members_as_percent_of_their_mean_size": 20.6}, "ωB97M-V in C-PCM against ωB97M-V": {"on_each_member's_sign": {"agree": 2, "disagree": 0}, "on_each_pair's_order": {"agree": 1, "disagree": 0}, "mean_difference": -4.85, "mean_absolute_difference_as_percent_of_the_mean_size": 4.0, "mean_absolute_difference_in_changes_between_members_as_percent_of_their_mean_size": 7.1}}}]}